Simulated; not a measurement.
{"formula": "CoRuP", "space_group": "Pnma", "property": "magnetocrystalline anisotropy and orbital moments", "method": {"name": "r²SCAN with spin–orbit coupling, in the projected form, by second variation, summed by tetrahedra, without the spins' canting", "program": "dft", "known_error": "On 20 ferromagnetic metals in our tests, given their measured structures and orders, it had the measured easy direction for 16 and the anisotropy constant within a factor of two for 10, but another order can reverse its sign. r²SCAN has no unique form for spins that can tilt. On 60 random magnets with small cells, in the DFT code but with smearing, older PAW data and coarser k-meshes, the spin–orbit part in its multicollinear form, which we trust less, differed from the projected form's by a median of 21%, and had the other sign for 6."}, "notes": ["The anisotropy field is 2K/M, the magnetic hardness is √(K/μ₀M²), and the bound on the energy product is for a coercivity as large as that field.", "The anisotropy is for 0 K, and includes the dipolar energy. We haven't tested the orbital moments against measurements.", "The remaining notes are on the crystal's structure and ground state.", "r²SCAN can give a metal moments that are too large, or that the real one lacks, and can choose the wrong order."], "values": {"anisotropy_constant_MJ_per_m3": 0.41, "anisotropy_energy_meV_per_magnetic_atom": 0.044, "easy_axis": "c", "hard_axis": "b", "direction_is_clear_of_the_k_point_error": true, "anisotropy_field_T": 1.8, "magnetic_hardness_parameter": 1.27, "bound_on_the_energy_product_kJ_per_m3": 63, "spin_magnetisation_T": 0.56, "orbital_moments_μB": {"spins along c": {"Co": 0.024, "Ru": 0.033}, "spins along a": {"Co": 0.024, "Ru": 0.029}}}, "structure": {"cell": {"a": 5.715, "b": 3.673, "c": 6.63}, "sites": [["Co", "4c", 0.1384, 0.25, 0.0662], ["Ru", "4c", 0.0268, 0.25, 0.6653], ["P", "4c", 0.26, 0.25, 0.3799]], "relaxed_in": "r²SCAN", "starting_structure": "a guess, made by putting other elements into another crystal's structure, and relaxing or resizing it with learned potentials"}, "ground_state": {"method": "r²SCAN", "program": "dft", "energy_above_hull_meV_per_atom": 0, "magnetic_order": "ferromagnetic"}, "notes_on_the_results": {"notes": ["Spin–orbit coupling is added to the collinear state by second variation. In r²SCAN the spin moments within atomic spheres are Co 1.04, Ru 0.66 μB. The magnetic atoms are taken to be those of Co and Ru.", "The easiest direction is c. Spins along a cost 0.044 meV per magnetic atom more, and along b, the hardest, 0.127. The barrier between the first two is K = 0.41 MJ/m³, to within about 0.03 from the k-points and how they are summed.", "In meV per magnetic atom, the energy along a less that along c is made of +0.050 from spin–orbit coupling in second variation with smearing, −0.006 from removing the smearing and +0.000 from the dipolar fields between the atoms (without a sample's shape). Half the change in each element's spin–orbit energy is Co −0.013, Ru +0.063, P −0.003. That splits what two elements cause together equally between them, and would add up to the first part if second order were exact.", "Orbital moments are means over a site's atoms, projected on orthogonalised (Löwdin) atomic orbitals, in second variation, and positive where parallel to the atom's spin.", "The dipolar part is summed over the spin density of the run without spin–orbit coupling. It leaves out each atom's field on itself, taking an atom to be all the points that lie nearest to it.", "In its projected form, r²SCAN sees the spin density only along the direction that is being tested, so a tilt of the spins away from that direction has no exchange field. Symmetry lets the spins cant when they lie along some of these directions. The projected form leaves out the energy of that canting, which can exceed the whole anisotropy, and reverse its sign.", "The finest k-mesh has 2,800 points. The directions' energies are summed on it by tetrahedra, which have no smearing but converge more slowly with the k-mesh. The density, the spin and orbital moments and the elements' shares have a Gaussian smearing of 0.1 eV. The PAW data and the cutoff, of 561 eV, are the defaults of the DFT code."]}, "run_times": {"this_property": ["r²SCAN single point (12 atoms, 350 k-points, spin-polarised): 62 s on 4 vCPUs (Intel Xeon).", "NumPy and SciPy, dipolar sum over the spin density: 12 s on 4 vCPUs (Intel Xeon).", "r²SCAN single point with force-theorem magnetic anisotropy, continued from the converged state (12 atoms, 350 k-points, 2,800-point k-mesh for the non-self-consistent bands, spin-polarised): 14 min on 4 vCPUs (Intel Xeon).", "Together these used 60 vCPU-minutes."]}}